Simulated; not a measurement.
{"film": "amorphous In–Ga–Zn oxide (In:Ga:Zn = 1:4:1)", "defect": "an added N₂ molecule", "series": "N₂ molecules in amorphous In–Ga–Zn oxide (In:Ga:Zn = 1:4:1), from site to site", "method": "Plane-wave PAW DFT in our DFT code, at the one k-point (¼, ¼, ¼) and at the film's own fixed lattice. r²SCAN found the structures, with the middle of a smooth cutoff at 330 eV in the searches and then at 540 eV. HSE06, DD-PBE0 and HISS are single points at those structures, at 510 eV. DD-PBE0 has 1/ε∞ = 0.294 of exact exchange, by the film's calculated ε∞, and HISS is a double range-separated hybrid. An even number of electrons was relaxed without spin, and then tested for a lower magnetic state in r²SCAN, but not in the hybrids. \"HSE06, relaxed\" is no single point, but has each structure converged again in HSE06. At each charge DFT relaxed starting structures about the site. Where a first round of those gave a form of the wanted sort, with an even number of electrons, a learned potential proposed more. The lowest form of that sort was taken, which needn't be the lowest in the cell. Where hops were searched, it then settled, step by step, into any lower minimum that it reaches with its charge kept, either over less than 0.2 eV or, if that minimum is no hop away, by a way no higher than its lowest hop. The film wasn't annealed about it. Only whole, neutral N₂ was searched. The first starts lay within about 3.5 Å of the chosen O, and were followed wherever they relaxed to. No dispersion correction was added, which would lower a molecule's energy in the film. Its turning and rattling are treated as harmonic vibrations, which is crude in a wide void. A formation energy counts from the free molecule at rest. The edges are from a 2×2×2 mesh through Γ. Electrons that spread over more than a quarter of the atoms are the band's, and give no value. Atoms' charges and spins, lengths and harmonic wavenumbers are r²SCAN's, the last with all but the defect's own atoms held. A free energy adds the ideal gases, those atoms' modes and an O₂'s spin states, less the chosen O's three modes for each O of the film that those atoms include or replace, and no other change in the film's vibrations or edges. To see whether the glass itself had relaxed, each of r²SCAN's forms was undone and relaxed, which can miss a gain. A form one hop away wasn't, and may include one. It's the end of a hop that was recorded, and others may end lower. In, Ga and Zn count as bonded to O, F or N within 2.65, 2.35 and 2.5 Å, and to Cl within 0.35 more. Two anions are bonded within 2.1 Å, or 2.3 with Cl. A metal's count of O leaves out an added O₂. Its bond to O is broken or made if it passes that length by 0.15 Å on both sides. Coordinates are in Å from the middle of the defect's anions, or from the O that has most of a lone hole, as are a form's distances to the chosen site and to other forms. The film's change leaves out any atom that is added or taken out, with its bonds.", "film's_making": "The film is modelled by 8 cubic, periodic and stoichiometric cells of 174 atoms, with no surface and no hydrogen of their own. A learned potential cooled each from a melt, at 10 K/ps from 1,900 to 700 K, at no pressure. r²SCAN relaxed the cells to zero pressure, though a cube keeps a shear stress of about 1 GPa, and aged them: it put a vacancy (neutral, and +2) or a proton at each O, or a hydride beside each metal atom, relaxed, undid that and relaxed again, and kept any form that was over 0.04 eV lower with no O–O or metal–metal bond. A wider search can still find lower ones. A sputtered or ALD film isn't made so, and its structure may differ.", "known_errors": "At 30 sites of ten such defects in three compositions, r²SCAN's search was repeated with up to twice the starts and other random shakes. Of their 55 forms, 51 kept their energy within 0.05 eV. The other four differed by 0.3 to 0.5 eV (20 to 35% of r²SCAN's mean gap), two each way, so a search can miss a lower form. In cells four times as large, relaxed again in r²SCAN at the lower cutoff and with no new search, 55 formation energies moved by 0.13 eV, and 39 levels by 0.12 (root mean squares; both about 9% of that gap). Those of charged added O, of two holes and of two trapped electrons moved by up to 0.5. At the same structures, 16 r²SCAN levels differed in VASP by 0.04 eV, and 47 formation energies by 0.08 (root mean squares; 3 and 6% of that gap).", "lab_check": "No energy or level of this defect in an amorphous film was compared with a measurement, so those and their trends with composition are unchecked.", "cell": {"atoms": "In12 Ga48 Zn12 O102", "side_Å": 12.82, "film's_density_g/cm³": 5.53}, "site": "cell 2, site 144, an O that was chosen beside its cell's widest void", "cell's_gap_eV": {"r²SCAN": 1.83, "HSE06": 2.99, "DD-PBE0": 4.13, "HISS": 3.94, "HSE06, relaxed": 3.02}, "charges": [{"charge": "0", "starting_structures": "27", "it_is": "an N₂ molecule", "bonds": ["N–N at 1.092 Å"], "its_anions": [{"atom": "N", "its_metals_(and_how_many_O_each_has)": "none", "Bader_charge_e": -0.1}, {"atom": "N", "its_metals_(and_how_many_O_each_has)": "none", "Bader_charge_e": 0.01}], "from_the_chosen_site_Å": 2.09, "film's_change": {"furthest_move": "O by 0.46 Å"}, "atoms_within_3.5_Å_xyz": "N -0.43 -0.07 0.33; N 0.43 0.07 -0.33; O 0.99 -1.42 1.87; O -0.45 -1.19 -2.43; O -1.70 2.13 -0.34; O 1.58 2.34 0.31; O -2.85 -0.68 -0.77; Ga -0.69 -1.27 2.70; In 0.08 2.82 -1.26; Ga -1.95 -1.97 -1.72; O 2.59 -0.81 -1.83; O 0.81 1.58 -2.76; In -3.12 0.70 0.80; O -2.28 -0.35 2.48; Ga 1.26 -1.86 -2.61; Ga 0.64 2.93 1.73", "its_own_atoms'_wavenumbers_cm⁻¹": [2402, 256, 226, 194, 170, 146], "formation_energy_eV": {"r²SCAN": 1.23, "HSE06": 1.57, "DD-PBE0": 1.51, "HISS": 1.39, "HSE06, relaxed": 1.56}, "to_add_for_a_free_energy_eV": {"against": "1 bar of N₂", "100 °C": 0.61}}], "note_on_the_runs": "A run of rough relaxations has up to four, with the time of all and the steps of the longest.", "run_times": ["rough r²SCAN relaxations of a search, in our DFT code, 8 runs (174 to 176 atoms): 82 to 1,194 s each on 4 vCPUs (AMD EPYC).", "relaxations with a learned potential, and not DFT (176 atoms): 7 s on one shared H100.", "r²SCAN relaxation and single point, in our DFT code, 2 runs (174 to 176 atoms): 178 to 281 s each on 8 vCPUs (AMD EPYC).", "single points in HSE06, DD-PBE0, HISS, with the search for lower states, in our DFT code, 2 runs (174 to 176 atoms): 40 to 41 s each on one H100.", "HSE06 relaxation and single point, in our DFT code, 2 runs (174 to 176 atoms): 23 to 24 s each on one H100.", "r²SCAN force constants by finite differences, in our DFT code, 2 runs (174 to 176 atoms): 439 to 503 s each on 8 vCPUs (AMD EPYC, Intel Xeon).", "the molecule N₂ in each method, with its modes, in our DFT code (2 atoms): 301 s on 8 vCPUs (Intel Xeon).", "rough r²SCAN relaxations of a search, in our DFT code (174 atoms): 54 s on 8 vCPUs (AMD EPYC).", "single points in r²SCAN, HSE06, DD-PBE0, HISS, with the search for lower states, in our DFT code (174 atoms): 160 s on one H100.", "single points in HSE06, with the search for lower states, in our DFT code (174 atoms): 41 s on one H100."]}